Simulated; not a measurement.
{"series": "Single impacts of Ar at 25 eV on TiN(100), along the normal, aimed at a point 0.1 Å from the highest atom", "what_changes": "the surface's ending or coverage, and with it the atoms at the aim", "about": "These values are gathered from the members' own records, and the series may have further members that aren't given here. A pair of members is compared in the methods that have both. The methods disagree on it if two put it in opposite orders, each by more than any stated margin, and it's otherwise too close to tell if one is within that margin. Signs are counted likewise. A percentage is null where the mean size is within the margin. Agreement between methods doesn't show that they're right.", "quantities": [{"quantity": "the share of its energy that the projectile takes away, in %", "methods_and_checks": ["Each value is from one trajectory of a neutral atom into a slab at rest, by Born–Oppenheimer dynamics in VASP in the functional that is named. It hasn't been checked against measurements. The periodic cells are small, which can change what leaves and the damage. Such cells were tested against much larger ones with Ar, on a learned potential. Where either cell lost an atom off its top, both lost as many in about 70%. The counts of broken bonds differed by 28% of their mean. Bonds are judged by distance."], "members": [{"member": "bare TiN(100)", "note": "In r²SCAN: The Ar is reflected, and keeps 4.41 eV (17.6% of its energy). Nothing else leaves within 238 fs. No bond is left broken or new.", "r²SCAN": 17.6}, {"member": "bare TiN(100), after adding 8.4 Cl per nm²", "note": "In r²SCAN: The Ar is reflected, and keeps 1.78 eV (7.1% of its energy). Nothing else leaves within 297 fs. No bond is left broken or new.", "r²SCAN": 7.1}]}, {"quantity": "the projectile's greatest depth beneath the top layer of Ti atoms, in Å", "methods_and_checks": ["Each value is from one trajectory of a neutral atom into a slab at rest, by Born–Oppenheimer dynamics in VASP in the functional that is named. It hasn't been checked against measurements. That layer's height is the one above which the slab at rest has about one such atom per 30 Å²."], "members": [{"member": "bare TiN(100)", "note": "Its highest Ti, which is bonded to 5 N, lies 0.0 Å above that layer, and its highest atom of any kind 0.2 Å.", "r²SCAN": -0.85}, {"member": "bare TiN(100), after adding 8.4 Cl per nm²", "note": "Its highest Ti, which is bonded to 1 Cl and 5 N, lies 0.0 Å above that layer, and its highest atom of any kind 2.2 Å.", "r²SCAN": -3.32}]}, {"quantity": "the greatest kinetic energy of any of the slab's atoms, in eV", "methods_and_checks": ["Each value is from one trajectory of a neutral atom into a slab at rest, by Born–Oppenheimer dynamics in VASP in the functional that is named. It hasn't been checked against measurements."], "members": [{"member": "bare TiN(100)", "r²SCAN": 6.82}, {"member": "bare TiN(100), after adding 8.4 Cl per nm²", "r²SCAN": 14.02}]}, {"quantity": "the potential energy at the step with the greatest force on the projectile, in eV", "methods_and_checks": ["Single points in VASP on structures from one r²SCAN trajectory for each member, counted from the slab at rest and the projectile far away. All the methods share those structures, and what an impact leaves is partly chance, so their agreement doesn't make a jump between members a trend. No such energy has been checked against a measurement."], "members": [{"member": "bare TiN(100)", "r²SCAN": 9.95, "r²SCAN+rVV10": 9.75, "PBEsol": 9.25, "RPBE": 10.4}, {"member": "bare TiN(100), after adding 8.4 Cl per nm²", "r²SCAN": 13.63, "r²SCAN+rVV10": 13.48, "PBEsol": 12.86, "RPBE": 13.85}], "agreement": {"margin": 0.2, "all methods": {"on_each_member's_sign": {"agree": 2, "disagree": 0}, "on_each_pair's_order": {"agree": 1, "disagree": 0}}, "r²SCAN+rVV10 against r²SCAN": {"on_each_member's_sign": {"agree": 2, "disagree": 0}, "on_each_pair's_order": {"agree": 1, "disagree": 0}, "mean_difference": -0.175, "mean_absolute_difference_as_percent_of_the_mean_size": 1.5, "mean_absolute_difference_in_changes_between_members_as_percent_of_their_mean_size": 1.4}, "PBEsol against r²SCAN": {"on_each_member's_sign": {"agree": 2, "disagree": 0}, "on_each_pair's_order": {"agree": 1, "disagree": 0}, "mean_difference": -0.735, "mean_absolute_difference_as_percent_of_the_mean_size": 6.2, "mean_absolute_difference_in_changes_between_members_as_percent_of_their_mean_size": 1.9}, "RPBE against r²SCAN": {"on_each_member's_sign": {"agree": 2, "disagree": 0}, "on_each_pair's_order": {"agree": 1, "disagree": 0}, "mean_difference": 0.335, "mean_absolute_difference_as_percent_of_the_mean_size": 2.8, "mean_absolute_difference_in_changes_between_members_as_percent_of_their_mean_size": 6.3}}}]}